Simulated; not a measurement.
{"property": "binding of a point defect to a dislocation", "host": "Mo", "host_structure": "bcc", "dislocation": "1/2⟨111⟩ 71° mixed dislocation", "burgers_vector": "1/2⟨111⟩, 2.71 Å long", "line": "⟨111⟩", "glide_plane": "{110}", "defect": "Zn in place of Mo", "series": ["Substitutes for Mo, and its vacancy, at the 1/2⟨111⟩ 71° mixed dislocation in Mo, by defect", "Zn in place of Mo at the dislocations of Mo, by dislocation", "Substitutional Zn at the 1/2⟨111⟩ 71° mixed dislocation in bcc elements, by host"], "definition": "The defect's energy in the perfect crystal less that at its best place found at the core, each over the same cell without it, so that a positive value means attraction. The defect is defined by the atoms added and removed, and may take any shape.", "cell": "A periodic cell of 609 atoms, 8.1 Å long along the line, has two straight dislocations of opposite sign. Each lies 22 Å from the nearest other, and the cell was strained to cancel its mean normal stresses across the line, which leaves shear stresses of up to 0.6 GPa. One dislocation takes the defect.", "method": "Plane-wave PAW DFT in our DFT code, at 0 K, with no vibrations or spin–orbit coupling. Every run has a cutoff of 330 eV (the middle of its fade, and below the program's default for many elements) and Gaussian smearing of 0.25 eV. PBEsol relaxed the structures, at its own lattice. The values in r²SCAN and RPBE are single points on those, scaled to each one's own volume. Each supercell's energy follows our DFT code's search for lower electronic states, magnetic ones included. The reference is a perfect supercell of 216 atoms with the same length along the line. Forces are under 0.02 eV/Å, with the atoms over 11 Å across the line from the defect held, on a 1×1×2 k-mesh that is shifted by a quarter step. Half-shifted meshes of 2×2×8 and 3×3×8 in the two cells, run from the same moments with no new search, change PBEsol's binding by +0.06 eV, which is added to each method's value. They also decide between places within 0.08 eV.", "search": "At the core the learned potential PET-MAD made 33 relaxations, from unlike sites and from random leaps. DFT relaxed 5 structures: the lowest of those and some sites picked for their strain or bonding. The perfect crystal was searched likewise, with 1 in DFT.", "known_errors": "This kind of calculation narrowly missed its check against measurements. r²SCAN gave 9 of 13 bindings within a factor of 1.5 (median error 18%), while H in Al, N in Fe, O in Ta and Ag in Al were 36 to 70% too weak. Differences between like cases had 13 of 16 signs right, but a median error of 53%, where 50% was allowed. That covers only the hosts Al, Fe, Ni, Cu, Ag, Ta and W. In a test with embedded-atom potentials, this cell bound a vacancy 9% more strongly in W and 9% more strongly in Fe than a cell over twice as wide. In 5 DFT repeats, a line at least half as long again changed the binding by 0.015 eV (3%) on average. In 11 random cases, a search twice as wide and from another seed changed none by over 0.03 eV (3%). On nine bindings in Al, Cu, Mo and W, eight of them in smaller cells, r²SCAN in VASP differed by 0.012 eV (2%) on average, and by at most 0.035 eV (9%). On 27 in Al, Nb and Ta it differed by 0.029 eV (4%) on average, and most for Fe, whose moments differed too: by 0.12 eV (14%) in Ta, and by 0.23 eV in Nb, where our DFT code found no binding. In 58 tests of r²SCAN, PBEsol and RPBE on small cells, these settings gave forces within 0.5% of those at 600 eV with the default cores.", "binding_energy_eV": {"PBEsol": 0.68, "r²SCAN": 0.74, "RPBE": 0.61}, "agreement": "All find attraction. They span 0.13 eV, or 19% of their mean size.", "by_place": {"about": "PBEsol's binding at each unlike place that it relaxed, on the relaxations' mesh, plus the finer meshes' change of the best place's binding. So the other rows can be 0.1 eV off.", "columns": ["x from the core's middle (Å)", "y", "the clean site's volume (% over the crystal's)", "nearest atoms", "binding (eV)"], "rows": [[-1.2, -0.5, -3.4, "12 Mo at 2.49–3.07 Å", 0.68], [1.2, -0.5, -3.1, "12 Mo at 2.49–3.08 Å", 0.65], [-1.4, 1.9, 12.4, "12 Mo at 2.69–3.31 Å", 0.3], [0.0, -2.8, -4.9, "14 Mo at 2.62–3.05 Å", 0.22], [-18.5, 0.2, 0.0, "14 Mo at 2.73–3.09 Å", 0.08, "between the dislocations"]]}, "structures_in_PBEsol": {"about": "Of the main states. Atoms are given in Å from the guest, with z along the line, and at the core y normal to {110}. The crystal's nearest neighbours are 2.71 Å apart. A Löwdin charge depends on its basis, and suits only a comparison of the two places.", "clean_core": {"atoms_unlike_the_crystal's_by_common_neighbour_analysis_in_2.71_ang_of_line": {"other": 4}}, "at_the_core": {"ang_from_the_core's_middle": 1.3, "side": "the extra half-plane's (compressed)", "clean_site's_Voronoi_volume_percent_over_the_crystal's": -3.4, "nearest_atoms": "12 Mo at 2.49–3.07 Å", "ang_off_its_site": 0.06, "host_atoms_that_moved_over_0.3_bonds": 0, "Lowdin_charge_e": 1.06, "moment_added_to_the_cell_muB": 0.0, "atoms": ["Zn 0.00 0.00 0.00", "Mo 2.31 0.07 0.91", "Mo -2.34 0.18 -0.82", "Mo 1.19 -2.23 -0.89", "Mo 0.00 0.00 -2.69", "Mo -1.26 -2.17 0.98", "Mo -0.26 2.38 1.27", "Mo 0.03 0.04 2.72", "Mo -0.29 2.34 -1.43", "Mo 2.26 0.06 -1.77", "Mo -2.28 0.17 1.88", "Mo -1.24 -2.14 -1.72", "Mo 1.17 -2.20 1.80", "Mo 2.82 2.44 -0.27", "Mo -3.10 2.50 0.24"]}, "in_the_perfect_crystal": {"nearest_atoms": "14 Mo at 2.74–3.09 Å", "ang_off_its_site": 0.0, "host_atoms_that_moved_over_0.3_bonds": 0, "Lowdin_charge_e": 1.06, "moment_added_to_the_cell_muB": 0.0, "atoms": ["Zn 0.00 0.00 0.00", "Mo -2.58 0.00 -0.92", "Mo 2.58 0.00 0.92", "Mo -1.29 -2.23 0.92", "Mo 1.29 2.23 -0.92", "Mo 0.00 0.00 2.74", "Mo 0.00 0.00 -2.74", "Mo 1.29 -2.24 -0.92", "Mo -1.29 2.24 0.92", "Mo 1.26 -2.18 1.79", "Mo -1.26 2.18 -1.79", "Mo -1.26 -2.18 -1.79", "Mo 1.26 2.18 1.79", "Mo 2.52 0.00 -1.79", "Mo -2.52 0.00 1.79"]}}, "run_times": ["PBEsol relaxation of the host alone in the dipole's cell, with a search for lower electronic states, in our DFT code (609 atoms): 175 s on one H200.", "a search of a defect's sites and shapes, with the learned potential PET-MAD, 2 runs (216 to 609 atoms): 68 to 185 s each on 16 vCPUs (AMD EPYC).", "PBEsol relaxation of the defect in the dipole's cell, with a search for lower electronic states, in our DFT code, 3 runs (609 atoms): 167 to 174 s each on one H200.", "PBEsol relaxation of the defect in the dipole's cell, with a search for lower electronic states, in our DFT code, 2 runs (609 atoms): 158 to 168 s each on one H100.", "PBEsol single point of the host alone in the dipole's cell, on a finer mesh, in our DFT code (609 atoms): 94 s on one H100.", "PBEsol single point of the defect in the dipole's cell, on a finer mesh, in our DFT code (609 atoms): 101 s on one H100.", "PBEsol single point of the defect in the dipole's cell, on a finer mesh, in our DFT code (609 atoms): 84 s on one H200.", "r²SCAN single point of the defect in the dipole's cell, with a search for lower electronic states, in our DFT code (609 atoms): 251 s on one H200.", "r²SCAN single point of the host alone in the dipole's cell, with a search for lower electronic states, in our DFT code (609 atoms): 256 s on one H100.", "RPBE single point of the defect in the dipole's cell, with a search for lower electronic states, in our DFT code (609 atoms): 147 s on one H100.", "RPBE single point of the host alone in the dipole's cell, with a search for lower electronic states, in our DFT code (609 atoms): 140 s on one H200.", "PBEsol relaxation of the host alone in the perfect supercell, with a search for lower electronic states, in our DFT code (216 atoms): 694 s on 16 vCPUs (AMD EPYC).", "PBEsol relaxation of the defect in the perfect supercell, with a search for lower electronic states, in our DFT code (216 atoms): 821 s on 16 vCPUs (AMD EPYC).", "PBEsol single point of the host alone in the perfect supercell, on a finer mesh, in our DFT code (216 atoms): 24 s on one H100.", "PBEsol single point of the defect in the perfect supercell, on a finer mesh, in our DFT code (216 atoms): 24 s on one H200.", "r²SCAN single point of the defect in the perfect supercell, with a search for lower electronic states, in our DFT code (216 atoms): 1,400 s on 16 vCPUs (AMD EPYC).", "r²SCAN single point of the host alone in the perfect supercell, with a search for lower electronic states, in our DFT code (216 atoms): 1,395 s on 16 vCPUs (AMD EPYC).", "RPBE single point of the defect in the perfect supercell, with a search for lower electronic states, in our DFT code (216 atoms): 708 s on 16 vCPUs (AMD EPYC).", "RPBE single point of the host alone in the perfect supercell, with a search for lower electronic states, in our DFT code (216 atoms): 748 s on 16 vCPUs (AMD EPYC)."]}